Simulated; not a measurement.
{"property": "local vibrational modes of a defect", "host": "silicon", "formula": "Si", "defect": "an interstitial F", "symbol": "F_i", "charge": "-1", "space_group_of_the_host": "Fd-3m", "series": ["Local modes of an interstitial atom in silicon", "Local modes of F_i in silicon, by charge", "Local modes of F_i(-1) across hosts"], "method": "Every value is calculated by DFT, and not measured, in the plane-wave PAW program VASP 6.6.1, and is in the meta-GGA r²SCAN unless it's under another method's name. The cell has 216 sites, on the lattice of r²SCAN in our DFT code, with one mean-value k-point, a cutoff of 500 eV and the PAW files F_GW_new and Si. Its charge has a uniform background, and its forces no correction for that. Each run began with a rough one in PBEsol, from neutral atoms, whose mismatch in charge can set off a BRMIX warning there. The form and spin that it starts from were the lowest at this charge in HSE06, in a search of many sites, shapes and spins in our DFT code, on an earlier build, in which this charge is stable for some Fermi levels. That leaves out states whose carrier spreads into the host's bands. Such a search misses a lower form in about 4% of cases. r²SCAN relaxed that start, and moved the light atom (F#1) by ±0.02 Å along three axes. The other force constants began as the perfect supercell's in r²SCAN, with guessed springs for new bonds. Those that a local mode needs were then calculated, by further moves along it, until at least 95% of it lay along calculated moves. That analysis is by our own code. To compare methods, the GGAs PBEsol and RPBE were each set to relax the defect in that cell, and to move one light atom there along its stiffest axis. All keep that one lattice. Each method's own would change its values. There is no dispersion term, spin–orbit coupling, temperature or zero-point expansion of the lattice.", "lab_check": "For modes of heavier atoms, r²SCAN passed a check against 45 measured lines in semiconductors, with none in an oxide. It found no mode for one. Its harmonic values of the rest were 2.0% off on average and 9% at worst, and its changes between defects in one host were 8% off, with the right sign in 269 of the 270 that were over 3%. HSE06 was about 2% off, and PBEsol and RPBE 3 to 4% too low. Over both H and heavier atoms, 45 isotope shifts were 4.6% off. Most of the measured lines were read in abstracts, reviews and tables, and no mode in a gap of the host's bands was among them.", "known_error": "In four defects in silicon, a 2×2×2 k-mesh changed the local modes in this cell by at most 1.3%. But it changed the two of H beside Pt by 6% and 25%, and H beside Ag didn't converge on it, so a defect with a deep level and a soft bond can be much further off. Harder PAW files at 950 eV changed 115 defects' modes by 0.5% on average and 7% at most. Moving every atom changed three defects' by at most 0.2%. A mode near a band's edge can count as local in one cell and not in another, and one can be missed if it's weakly localised, above all in a gap, or if it lies mostly on a displaced neighbour. Under 1,000 cm⁻¹ HSE06's values, which come from its forces, are now and then rough. ", "definitions": "A local mode here lies outside the perfect crystal's phonon bands (over 1% above their top, or in a gap and 2.5% clear of them), and has at least 30% of its kinetic energy on the light atoms and their neighbours. The defect's other atoms may have modes of their own, which are given apart, and only where they were calculated and lie over 2% above the bands. The point group is that of the atoms within about 3 Å of the defect, to 0.05 Å. Modes that it makes degenerate are given as one, at their mean, since the cell's shape and its k-points can split them, and can lower the point group too. Wavenumbers are harmonic unless they're called anharmonic, and are for each element's commonest isotope. Whether a mode shows in infrared absorption or Raman scattering isn't calculated. A light atom's force constants and own wavenumbers are with every other atom held, along its three principal axes, and aren't lines of a spectrum. Its quartiles are those of the wavenumbers among which its kinetic energy along that axis is shared once all atoms move. Inside the host's bands these are rough, since they rest mostly on the perfect crystal's force constants, and are no sharp lines. A small v is a vacancy.", "notes": ["In a cell of 64 sites with one k-point the highest compared wavenumber moved by +30%, so the methods aren't compared there, and HSE06 wasn't run.", "Its values may then still depend on the cell's size and the k-points."], "structure_in_r²SCAN": {"shape": "One F lies between the sites, with 10 Si at 2.31 to 2.77 Å.", "point_group": "Td", "atoms_Å": {"F#1": "0.000 0.000 0.000", "Si#2": "1.331 1.329 -1.336", "Si#3": "-1.361 1.339 1.356", "Si#4": "1.341 -1.363 1.355", "Si#5": "-1.361 -1.364 -1.348", "Si#6": "-0.013 2.747 0.005", "Si#7": "2.750 -0.015 0.005", "Si#8": "-0.010 -0.014 -2.754", "Si#9": "-0.011 -0.013 2.759", "Si#10": "-2.764 -0.012 0.004", "Si#11": "-0.009 -2.766 0.004"}, "largest_force_left_eV/Å": 0.008}, "electrons_in_r²SCAN": {"net_spin_μB": 0, "least_gap_within_one_spin_at_the_k_point_eV": 1.1, "energies_of_other_net_spins_above_it_unrelaxed_eV": {"2 μB": 1.09}}, "top_of_the_host's_phonon_bands_in_r²SCAN": "519 cm⁻¹, from the force constants of a perfect cell of 216 sites.", "local_modes": "In r²SCAN none was found about F#1, whose motion is shared among the host's own modes, or only weakly localised.", "light_atoms_in_r²SCAN": [{"atom": "F#1", "neighbours_Å": {"Si#2": 2.307, "Si#3": 2.341, "Si#4": 2.343, "Si#5": 2.352, "Si#6": 2.747, "Si#7": 2.75, "Si#8": 2.754, "Si#9": 2.759, "Si#10": 2.764, "Si#11": 2.766}, "principal_axes": [{"axis": "0.40 0.36 0.85", "force_constant_eV/Å²": 2.36, "own_wavenumber_cm⁻¹": 184, "quartiles_cm⁻¹": [130, 170, 220]}, {"axis": "0.75 -0.66 -0.07", "force_constant_eV/Å²": 2.31, "own_wavenumber_cm⁻¹": 182, "quartiles_cm⁻¹": [130, 170, 220]}, {"axis": "0.53 0.66 -0.53", "force_constant_eV/Å²": 2.07, "own_wavenumber_cm⁻¹": 172, "quartiles_cm⁻¹": [100, 130, 210]}]}], "own_wavenumber_of_F#1_along_its_stiffest_axis": {"by_method_cm⁻¹": {"r²SCAN": 184, "PBEsol": 181, "RPBE": 186}, "methods'_range_as_%_of_their_mean": 2.6}, "bonds_by_method_Å": {"mean from F#1 to Si#2, Si#3, Si#4 and Si#5": {"r²SCAN": 2.336, "PBEsol": 2.327, "RPBE": 2.339}}, "host_crystal": {"primitive_cell_Å": ["0.0000 2.7221 -2.7221", "-2.7221 -2.7221 0.0000", "0.0000 2.7221 2.7221"], "supercell_matrices": {"216 sites": [[-3, -6, -3], [-3, 0, 3], [-3, 0, -3]]}}, "run_times": ["r²SCAN relaxation, force constants and local modes, in VASP, in the main cell (217 atoms): 1,808 s on 32 vCPUs (AMD EPYC).", "r²SCAN relaxation and displacements, in VASP, in the small cell (65 atoms): 657 s on 16 vCPUs (AMD EPYC).", "PBEsol relaxation and displacements, in VASP, in the main cell (217 atoms): 515 s on 32 vCPUs (Intel Xeon).", "RPBE relaxation and displacements, in VASP, in the main cell (217 atoms): 914 s on 32 vCPUs (Intel Xeon).", "r²SCAN single point at another spin, in VASP, in the main cell (217 atoms): 874 s on 32 vCPUs (AMD EPYC)."]}